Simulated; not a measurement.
{"formula": "AgOsOCl4", "space_group": "P-1", "property": "Bader charges", "method": {"name": "r²SCAN+rVV10, with Bader's analysis of the density", "program": "our DFT code", "known_error": "In our tests on over 100 crystals, our DFT code's and VASP's mean charges of an element differed by 0.01 e in the median, and by about 0.3 e at most, in perchlorates, where our DFT code's match a calculation with all the electrons."}, "notes": ["A Bader charge is not an oxidation state: in a salt it's usually smaller, and in an alloy it also counts how the atoms share the space.", "Our own script averages the atoms' charges, and gives any maximum of the density on a bond between two like atoms of a non-metal or metalloid to those atoms.", "Electrons between the atoms, as in an electride, count as an atom's unless the density has a maximum there.", "The values leave out spin–orbit coupling.", "The remaining notes are on the crystal's structure and ground state.", "Without a U, r²SCAN+rVV10 can turn an insulating oxide or halide with moments into a metal.", "r²SCAN+rVV10 can give a metal moments that are too large, or that the real one lacks, and can choose the wrong order."], "caution": "The crystal's structure or ground state is in some doubt; see the notes after the results.", "structure": {"cell": {"a": 6.696, "b": 7.177, "c": 7.275, "alpha": 70.16, "beta": 82.73, "gamma": 68.55}, "sites": [["Ag", "2i", 0.4358, 0.1853, 0.1957], ["Os", "1a", 0, 0, 0], ["Os", "1b", 0, 0, 0.5], ["O", "2i", 0.0015, 0.9959, 0.2504], ["Cl", "2i", 0.0757, 0.3125, 0.3771], ["Cl", "2i", 0.2467, 0.1814, 0.9061], ["Cl", "2i", 0.2921, 0.6796, 0.0664], ["Cl", "2i", 0.3723, 0.8064, 0.5192]], "relaxed_in": "r²SCAN+rVV10", "starting_structure": "a guess, made by putting other elements into another crystal's structure, and relaxing or resizing it with learned potentials"}, "values": {"mean_charges_e": {"Ag": 0.71, "Os": 1.9, "O": -0.88, "Cl": -0.43}, "mean_basin_volumes_Å3": {"Ag": 18.4, "Os": 12.4, "O": 11.6, "Cl": 27.3}}, "ground_state": {"method": "r²SCAN+rVV10", "program": "our DFT code", "energy_above_hull_meV_per_atom": 0, "magnetic_order": "ferromagnetic", "kind_of_order_is_decided_in_this_method": false}, "notes_on_the_results": {"notes": ["The remaining notes are on the crystal's structure and ground state.", "The crystal's relaxation began in space group Cm with 7 atoms in the primitive cell, and didn't keep that symmetry.", "The magnetic order is undecided, since the runs disagree on how the lowest states rank."]}, "run_times": {"this_property": ["Our DFT code, r²SCAN+rVV10 single point with Bader charges (14 atoms, 384 k-points, spin-polarised): 5.7 min on 16 vCPUs (Intel Xeon)."]}}